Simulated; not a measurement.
{"formula": "YRh2In5", "space_group": "Immm", "property": "orbital make-up of the electronic states", "method": {"name": "r²SCAN, with Löwdin's projections of the states", "program": "our DFT code", "known_error": "In our tests on 61 crystals, our DFT code and VASP agreed within 0.05 eV on a centre and 1 point on a share nine times in ten, but another choice of orbitals often changes a share by 10 to 60% of itself, and typically moves a centre by 0.1 eV, or by 0.3 for an early metal's d and 0.7 for a metal's p."}, "notes": ["Our DFT code projects the states on free atoms' orbitals, made orthogonal by Löwdin's method, and our own script averages over energy, so counts and shares are approximate.", "A shell's centre is the mean energy of the middle 80% of its filled states, over all its element's atoms, and its marks are the means around their 10% and 90% points. Its count includes its share of the bonds, so a formally empty shell has one too.", "Energies are from the Fermi level, and states are counted down to −12 eV, or −17 for Y 4d, In 5s and In 5p. A shell may have gaps between its marks, so its centre is a mean and needn't be a level. Weight in a distant band can pull a mark far out, and the centre too.", "Densities of states are of both spins, and are converged to about 5%, except beside narrow peaks and in dips. Those at the Fermi level are averaged over about 0.1 eV, so beside a steep edge they take in its tail.", "The rest of the states lies in shells that aren't named, such as most elements' outer s, or in no orbital, as between the atoms. Most metals' empty p shells aren't projected on, so their neighbours' counts and shares take in part of that weight.", "The d shell of Y is wide enough to take in part of the neighbours' states, so its weight in the filled states and at the Fermi level can be too high.", "These states are calculated without spin–orbit coupling, which would split In 5p."], "values": {"filled_shells": {"Y 4d": {"electrons_per_atom": 1.8, "centre_eV": -2.05, "lower_mark_eV": -5.3, "upper_mark_eV": -0.4}, "Rh 4d": {"electrons_per_atom": 8.5, "centre_eV": -2.27, "lower_mark_eV": -3.8, "upper_mark_eV": -1.0}, "In 5s": {"electrons_per_atom": 1.0, "centre_eV": -6.0, "lower_mark_eV": -9.2, "upper_mark_eV": -2.3}, "In 5p": {"electrons_per_atom": 2.1, "centre_eV": -3.5, "lower_mark_eV": -7.8, "upper_mark_eV": -0.6}}, "states_at_the_fermi_level_per_eV_per_atom": 0.37, "mean_states_per_eV_per_atom_in_ranges_from_the_fermi_level": {"−1.5 to 0 eV": 0.61, "−0.3 to 0 eV": 0.41, "0 to 0.3 eV": 0.37, "0 to 1.5 eV": 0.39}, "shares_at_the_fermi_level_percent": {"In 5p": 46, "Rh 4d": 29, "Y 4d": 13, "In 5s": 6, "the rest": 6}, "states_at_the_fermi_level_per_eV_per_atom_of_its_element": {"Y 4d": 0.4, "Rh 4d": 0.43, "In 5s": 0.036, "In 5p": 0.27}}, "structure": {"cell": {"a": 4.003, "b": 8.349, "c": 10.352}, "sites": [["Y", "2a", 0, 0, 0], ["Rh", "4j", 0.5, 0, 0.2411], ["In", "2d", 0.5, 0, 0.5], ["In", "8l", 0, 0.1973, 0.3477]], "relaxed_in": "r²SCAN", "starting_structure": "a guess, made by putting other elements into a known structure and scaling its cell"}, "ground_state": {"method": "r²SCAN", "program": "our DFT code", "energy_above_hull_meV_per_atom": 114, "magnetic_order": "none"}, "notes_on_the_results": {"notes": ["Within 1.5 eV of the Fermi level the density of states, per eV and atom and averaged over about 0.1 eV, is highest (0.90) at −1.20 eV. Within 1.5 eV of the Fermi level it is lowest (0.34) at +1.15 eV."]}, "run_times": {"this_property": ["Our DFT code, r²SCAN single point with density of states (8 atoms, 10×10×10 k-mesh, 18×18×18 k-mesh for the density of states): 44 s on 16 vCPUs (AMD EPYC)."]}}